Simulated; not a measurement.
{"material": "Pnma LaBO₃(101) on Pnma Sr₃GeO(010)", "family": "junctions of semiconductors and insulators", "design": {"substrate": "Sr3GeO", "film": "LaBO3", "fit": 1}, "method": "One abrupt interface between two stoichiometric slabs in vacuum, at 0 K, with the film strained to the substrate. Each crystal was relaxed beforehand in r²SCAN+rVV10 in VASP. The learned potential PET-MAD ranked its faces and endings, and with D3 chose the arrangement, and but for a ferromagnet set the film's thinning and inner displacements and each slab's far face, which DFT holds as they are. r²SCAN+rVV10 in our DFT code (PAW, 480 eV, dipole correction) relaxed up to 6 Å on each side of the interface, and the same atoms of each slab alone, for up to three pairs of endings. The values are those of the pair with the highest work of separation less what its two cuts cost in the potential. Band edges are those of the unstrained bulk crystals in HSE06, plus any spin–orbit shift from r²SCAN in VASP, lined up by the atoms' potentials in each slab's middle, and followed to the interface along any field there.", "check_against_measurements": {"summary": "The valence offsets were compared with published measurements on 103 pairs, whatever face was measured, and the conduction offsets on 40, many of them derived from measured gaps. They were 0.91 and 0.93 eV off (root mean square). Half of the valence offsets were within 0.38 eV, but 19 missed by over 1 eV, and the worst by 3.9 eV. Sorted afterwards, those with a face that is said to be made neutral by a partly filled plane, or with a warning of a field, did no better than predicting no change, and those with a gap of over 6 eV were about 1.2 eV off. The work and the dipole are unchecked. About a fifth of the library was added after this comparison: most of its magnets, ordered alloys and semimetals, every crystal of over 24 atoms, and those with Pr, Nd or a noble gas.", "properties": {"valence offset": {"bar": "missed, with a mean error in a change of 0.92 eV, against a bar of 0.35 and 1.76 for predicting no change", "least_change_taken_as_resolved": "0.95 eV"}, "conduction offset": {"bar": "missed, with a mean error in a change of 0.70 eV, against a bar of 0.35 and 1.42 for predicting no change", "least_change_taken_as_resolved": "0.95 eV"}}}, "known_limit": "An outer plane is only partly filled on Sr₃GeO(010) (which keeps Sr₂O of a plane of Sr₄O₂). Such a face's bare levels may be far from a real surface's, and so may the line-up where the crystals hardly bond. The comparison with measurements didn't count these among its partly filled polar planes.", "warnings": ["Nothing tests whether the two crystals would react, or whether this interface could be grown. Other faces, endings or oxygen contents can give very different values."], "caution": "Some of these results are doubtful; see the notes after them.", "substrate": {"formula": "Sr3GeO", "space_group": "Pnma", "lattice_lengths_A": [7.117, 10.069, 7.128], "face": "(010)", "cells_in_the_ending": 1, "outer_planes_before_relaxing": "Sr₂O, Sr₂Ge₂ at 2.5 Å", "hse06_gap_eV": 0.66, "spin_orbit_coupling_included": true, "bare_ionisation_energy_eV": 2.04, "bare_electron_affinity_eV": 1.38}, "film": {"formula": "LaBO3", "space_group": "Pnma", "lattice_lengths_A": [5.806, 5.108, 8.235], "face": "(101)", "cells_in_the_ending": 1, "outer_planes_before_relaxing": "O₂, LaB at 0.4 Å, LaO₂ at 0.9 Å, BO at 1.2 Å", "hse06_gap_eV": 6.73, "spin_orbit_coupling_included": true, "bare_ionisation_energy_eV": 6.77, "bare_electron_affinity_eV": 0.03}, "fit": "2 cells of LaBO₃(101) on 2 of Sr₃GeO(010), with [010] along [10-1], in 101.5 Å² and 260 atoms; the film is strained by +0.0% and −1.4% in the plane and +0.9% along its normal", "values": {"valence_offset_eV": -4.87, "conduction_offset_eV": 1.21, "work_of_separation_J_per_m2": 1.25, "shortest_distance_across_A": 2.24, "interface_dipole_eV": -0.14, "alignment": "straddling (type I), with the lower conduction edge in Sr₃GeO and the higher valence edge in Sr₃GeO"}, "standard_errors": {}, "definitions": {"valence_offset_eV": "The film's valence edge less the substrate's.", "conduction_offset_eV": "The film's conduction edge less the substrate's.", "work_of_separation_J_per_m2": "The energy to part the interface into two relaxed slabs, with the film still strained.", "shortest_distance_across_A": "The shortest distance between an atom of the substrate and one of the film.", "interface_dipole_eV": "How far joining raises the film's levels against the substrate's, from where a common vacuum level puts them."}, "search": ["the learned potential PET-MAD, with D3's dispersion, relaxed 32 placings, and has a work of separation of 1.25 J/m² for this one", "Sr₃GeO ends, before relaxing and in one cell of its face, in Sr₂O, Sr₂Ge₂ at 2.5 Å", "LaBO₃ ends, before relaxing and in one cell of its face, in O₂, LaB at 0.4 Å, LaO₂ at 0.9 Å, BO at 1.2 Å"], "other_endings": [], "bonding": "shortest distance across 2.24 Å (La–O, the film's atom first); contacts within 1.17 times their covalent radii and 0.7 Å of both atoms' shortest: La–O 2.0 per nm² at 2.24–2.28 Å, O–Sr 7.9 per nm² at 2.49–2.71 Å, B–Sr 2.0 per nm² at 2.78–2.87 Å, La–Sr 1.0 per nm² at 4.65 Å", "structure": {"cell_A": [[7.117, 7.128, 0.0], [-7.117, 7.128, 0.0], [0.0, 0.0, 60.48]], "symbols": "O Sr Sr Sr Sr Ge Ge Sr Sr O O Sr Sr Sr Sr Ge Ge Sr Sr O O Sr Sr Sr Sr Ge Ge Sr Sr O O Sr Sr Sr Sr Ge Ge Sr Sr O O Sr Sr Sr Sr Ge Ge Sr Sr O O Sr Sr Sr Sr Ge Ge Sr Sr O O Sr Sr Sr Sr Ge Ge Sr Sr O O Sr Sr Sr Sr Ge Ge Sr Sr O O Sr Sr Sr Sr Ge Ge Sr Sr O O Sr Sr Sr Sr Ge Ge Sr Sr O O O La B O O La O B O O B O La O O B La O O O O La B O O La O B O O B O La O O B La O O O O La B O O La O B O O B O La O O B La O O O O La B O O La O B O O B O La O O B La O O O O La B O O La O B O O B O La O O B La O O O O La B O O La O B O O B O La O O B La O O O O La B O O La O B O O B O La O O B La O O O O La B O O La O B O O B O La O O B La O O", "substrate_atoms": 100, "positions_from_the_learned_potential_A": [[3.64, 3.91, 7.84], [2.04, 5.38, 8.08], [-1.61, 12.13, 8.04], [-0.1, 7.74, 10.15], [-3.65, 9.92, 9.87], [3.86, 6.9, 10.16], [0.24, 3.67, 10.2], [-1.58, 12.24, 12.29], [2.01, 5.51, 12.28], [0.03, 0.05, 12.61], [-3.54, 10.64, 12.69], [1.61, 2.0, 12.98], [-1.99, 8.71, 12.97], [0.04, 6.72, 15.17], [3.6, 3.97, 15.17], [-3.68, 7.16, 15.17], [-0.12, 10.67, 15.17], [-1.95, 8.74, 17.39], [1.61, 1.95, 17.39], [3.56, 3.56, 17.69], [0.0, 0.0, 17.69], [1.95, 5.52, 17.98], [-1.61, 12.3, 17.98], [-0.04, 7.53, 20.2], [-3.6, 10.29, 20.2], [3.68, 7.1, 20.2], [0.12, 3.59, 20.2], [-1.61, 12.3, 22.43], [1.95, 5.52, 22.43], [0.0, 0.0, 22.72], [3.56, 3.56, 22.72], [1.61, 1.95, 23.02], [-1.95, 8.74, 23.02], [0.04, 6.72, 25.24], [3.6, 3.97, 25.24], [-3.68, 7.16, 25.24], [-0.12, 10.67, 25.24], [-1.94, 8.82, 27.53], [1.67, 1.93, 27.57], [3.54, 3.62, 27.66], [-0.02, 14.22, 27.81], [1.94, 5.46, 28.1], [-1.64, 12.23, 28.18], [-0.11, 7.46, 30.36], [3.06, 3.24, 30.91], [3.74, 6.91, 30.28], [-0.01, 3.49, 30.09], [-1.06, 11.21, 32.63], [3.21, 6.32, 33.27], [3.68, 3.89, 33.3], [-3.48, 3.91, 7.84], [-5.08, 5.38, 8.08], [-1.61, 5.0, 8.04], [-0.1, 0.61, 10.15], [3.47, 9.92, 9.87], [-3.26, 6.9, 10.16], [0.24, 10.8, 10.2], [-1.58, 5.11, 12.29], [-5.11, 5.51, 12.28], [0.03, 7.18, 12.61], [3.58, 10.64, 12.69], [1.61, 9.12, 12.98], [5.13, 8.71, 12.97], [0.04, 13.85, 15.17], [-3.51, 3.97, 15.17], [3.44, 7.16, 15.17], [-0.12, 3.54, 15.17], [5.17, 8.74, 17.39], [1.61, 9.08, 17.39], [3.56, 10.69, 17.69], [-0.0, 7.13, 17.69], [-5.17, 5.52, 17.98], [-1.61, 5.17, 17.98], [-0.04, 0.41, 20.2], [3.51, 10.29, 20.2], [-3.44, 7.1, 20.2], [0.12, 10.72, 20.2], [-1.61, 5.17, 22.43], [-5.17, 5.52, 22.43], [-0.0, 7.13, 22.72], [3.56, 10.69, 22.72], [1.61, 9.08, 23.02], [5.17, 8.74, 23.02], [0.04, 13.85, 25.24], [-3.51, 3.97, 25.24], [3.44, 7.16, 25.24], [-0.12, 3.54, 25.24], [5.19, 8.74, 27.49], [1.64, 9.07, 27.51], [3.58, 10.65, 27.73], [0.02, 7.13, 27.86], [-5.18, 5.46, 28.06], [-1.68, 5.19, 28.07], [-0.12, 0.36, 30.32], [3.59, 10.06, 30.55], [-3.5, 7.41, 29.81], [0.38, 10.63, 30.1], [-0.76, 3.64, 33.11], [-4.08, 6.06, 32.31], [-3.15, 3.89, 32.8], [1.52, 6.78, 52.63], [-0.19, 5.06, 52.64], [-2.61, 5.64, 52.15], [0.31, 6.28, 52.29], [-4.94, 6.31, 51.78], [-3.3, 7.99, 51.81], [0.05, 2.98, 51.5], [-0.53, 7.1, 51.52], [-4.58, 7.61, 51.55], [2.32, 4.26, 50.94], [-5.44, 8.46, 50.87], [1.59, 4.99, 50.03], [-2.51, 5.53, 49.85], [-3.15, 9.74, 50.1], [2.02, 6.22, 49.62], [0.36, 4.56, 49.62], [-3.36, 6.39, 49.17], [-0.43, 7.02, 49.09], [-4.58, 5.93, 48.75], [-2.92, 7.61, 48.77], [3.89, 4.36, 47.95], [2.24, 2.67, 47.96], [-0.22, 3.24, 47.58], [2.68, 3.89, 47.52], [-2.66, 4.02, 47.09], [-1.04, 5.73, 47.11], [-4.61, 7.62, 46.79], [1.85, 4.69, 46.77], [-2.27, 5.28, 46.71], [-2.4, 9.01, 46.11], [-3.02, 6.0, 45.82], [-3.16, 9.74, 45.22], [-0.16, 3.19, 45.16], [-0.81, 7.39, 45.14], [-2.76, 10.99, 44.84], [-4.38, 9.28, 44.83], [-0.99, 3.99, 44.42], [1.94, 4.63, 44.34], [-2.19, 3.51, 43.97], [-0.57, 5.22, 43.99], [-0.86, 9.13, 43.17], [-2.49, 7.43, 43.16], [-5.0, 8.02, 42.81], [-2.07, 8.65, 42.73], [-0.29, 1.65, 42.31], [1.32, 3.36, 42.32], [-2.24, 5.26, 42.0], [-2.9, 9.45, 41.99], [0.1, 2.91, 41.92], [-0.04, 6.64, 41.32], [-0.66, 3.63, 41.04], [-0.79, 7.37, 40.44], [-4.91, 7.95, 40.37], [1.55, 5.02, 40.36], [-0.4, 8.62, 40.05], [-2.02, 6.92, 40.04], [1.39, 1.63, 39.61], [-2.82, 9.38, 39.54], [0.16, 1.18, 39.18], [1.83, 2.84, 39.14], [1.54, 6.71, 38.41], [-0.13, 5.04, 38.31], [-2.65, 5.64, 38.1], [0.32, 6.28, 37.99], [-5.11, 6.48, 37.59], [-3.38, 8.07, 37.44], [0.1, 2.87, 37.17], [-0.52, 7.16, 37.33], [-4.63, 7.69, 37.1], [2.28, 4.22, 36.38], [-5.4, 8.39, 36.19], [1.5, 5.02, 35.58], [-2.37, 5.57, 35.64], [-3.27, 9.81, 35.32], [1.87, 6.32, 35.34], [0.31, 4.59, 35.08], [-3.29, 6.34, 34.97], [-0.49, 7.11, 35.03], [-4.55, 5.83, 34.75], [-2.89, 7.49, 34.34], [-2.04, 3.22, 52.63], [3.37, 8.62, 52.64], [0.95, 9.2, 52.15], [3.87, 9.84, 52.29], [-1.38, 9.88, 51.78], [0.26, 11.55, 51.81], [3.61, 6.54, 51.5], [3.03, 10.67, 51.52], [-1.02, 11.17, 51.55], [5.87, 7.83, 50.94], [-1.88, 12.02, 50.87], [5.15, 8.55, 50.03], [1.05, 9.1, 49.85], [0.4, 13.3, 50.1], [-1.54, 2.66, 49.62], [3.91, 8.12, 49.62], [0.19, 9.95, 49.17], [3.13, 10.58, 49.09], [-1.02, 9.49, 48.75], [0.64, 11.17, 48.77], [0.34, 0.8, 47.95], [5.8, 6.24, 47.96], [3.34, 6.8, 47.58], [6.24, 7.46, 47.52], [0.9, 7.58, 47.09], [2.52, 9.3, 47.11], [-1.05, 11.19, 46.79], [5.41, 8.25, 46.77], [1.29, 8.84, 46.71], [1.16, 12.57, 46.11], [0.54, 9.56, 45.82], [0.4, 13.3, 45.22], [3.4, 6.76, 45.16], [2.74, 10.95, 45.14], [-6.32, 7.43, 44.84], [-0.83, 12.85, 44.83], [2.57, 7.55, 44.42], [5.5, 8.19, 44.34], [1.36, 7.08, 43.97], [2.99, 8.78, 43.99], [-4.42, 5.56, 43.17], [1.07, 10.99, 43.16], [-1.44, 11.58, 42.81], [1.49, 12.22, 42.73], [3.26, 5.22, 42.31], [4.88, 6.93, 42.32], [1.31, 8.82, 42.0], [0.66, 13.01, 41.99], [3.66, 6.47, 41.92], [3.52, 10.21, 41.32], [2.9, 7.2, 41.04], [2.77, 10.93, 40.44], [-1.35, 11.52, 40.37], [5.11, 8.59, 40.36], [-3.96, 5.06, 40.05], [1.54, 10.48, 40.04], [4.95, 5.18, 39.61], [0.72, 12.97, 39.63], [3.74, 4.72, 39.14], [5.38, 6.41, 39.17], [-2.04, 3.15, 38.36], [3.41, 8.6, 38.25], [0.92, 9.23, 38.08], [3.85, 9.85, 37.92], [-1.56, 9.95, 37.38], [0.08, 11.64, 37.52], [3.68, 6.42, 37.2], [3.01, 10.72, 37.27], [-1.14, 11.19, 37.03], [5.91, 7.75, 36.44], [-1.82, 11.96, 36.1], [5.18, 8.44, 35.5], [1.04, 9.11, 35.55], [0.44, 13.26, 35.81], [-1.59, 2.62, 35.23], [4.05, 7.91, 34.96], [0.22, 9.93, 34.81], [3.14, 10.47, 34.83], [-0.98, 9.43, 34.38], [0.65, 11.18, 34.43]], "relaxed_positions_A": [[3.64, 3.91, 7.84], [2.04, 5.38, 8.08], [-1.61, 12.13, 8.04], [-0.1, 7.74, 10.15], [-3.65, 9.92, 9.87], [3.86, 6.9, 10.16], [0.24, 3.67, 10.2], [-1.58, 12.24, 12.29], [2.01, 5.51, 12.28], [0.03, 0.05, 12.61], [-3.54, 10.64, 12.69], [1.61, 2.0, 12.98], [-1.99, 8.71, 12.97], [0.04, 6.72, 15.17], [3.6, 3.97, 15.17], [-3.68, 7.16, 15.17], [-0.12, 10.67, 15.17], [-1.95, 8.74, 17.39], [1.61, 1.95, 17.39], [3.56, 3.56, 17.69], [0.0, 0.0, 17.69], [1.95, 5.52, 17.98], [-1.61, 12.3, 17.98], [-0.04, 7.53, 20.2], [-3.6, 10.29, 20.2], [3.68, 7.1, 20.2], [0.12, 3.59, 20.2], [-1.61, 12.3, 22.43], [1.95, 5.52, 22.43], [0.0, 0.0, 22.72], [3.56, 3.56, 22.72], [1.61, 1.95, 23.02], [-1.95, 8.74, 23.02], [0.04, 6.72, 25.24], [3.6, 3.97, 25.24], [-3.68, 7.16, 25.24], [-0.12, 10.67, 25.24], [-1.84, 8.91, 27.55], [1.74, 1.87, 27.54], [3.54, 3.62, 27.66], [-0.03, 14.24, 27.79], [1.87, 5.4, 28.02], [-1.72, 12.33, 28.1], [-0.05, 7.41, 30.32], [3.09, 3.29, 30.83], [3.66, 6.97, 30.18], [-0.01, 3.53, 30.02], [-0.99, 11.18, 32.56], [3.37, 6.35, 33.23], [3.75, 3.9, 33.29], [-3.48, 3.91, 7.84], [-5.08, 5.38, 8.08], [-1.61, 5.0, 8.04], [-0.1, 0.61, 10.15], [3.47, 9.92, 9.87], [-3.26, 6.9, 10.16], [0.24, 10.8, 10.2], [-1.58, 5.11, 12.29], [-5.11, 5.51, 12.28], [0.03, 7.18, 12.61], [3.58, 10.64, 12.69], [1.61, 9.12, 12.98], [5.13, 8.71, 12.97], [0.04, 13.85, 15.17], [-3.51, 3.97, 15.17], [3.44, 7.16, 15.17], [-0.12, 3.54, 15.17], [5.17, 8.74, 17.39], [1.61, 9.08, 17.39], [3.56, 10.69, 17.69], [0.0, 7.13, 17.69], [-5.17, 5.52, 17.98], [-1.61, 5.17, 17.98], [-0.04, 0.41, 20.2], [3.51, 10.29, 20.2], [-3.44, 7.1, 20.2], [0.12, 10.72, 20.2], [-1.61, 5.17, 22.43], [-5.17, 5.52, 22.43], [0.0, 7.13, 22.72], [3.56, 10.69, 22.72], [1.61, 9.08, 23.02], [5.17, 8.74, 23.02], [0.04, 13.85, 25.24], [-3.51, 3.97, 25.24], [3.44, 7.16, 25.24], [-0.12, 3.54, 25.24], [5.26, 8.82, 27.47], [1.72, 8.99, 27.47], [3.58, 10.67, 27.72], [0.01, 7.12, 27.8], [-5.24, 5.41, 27.99], [-1.74, 5.27, 28.02], [-0.12, 0.33, 30.31], [3.53, 10.13, 30.5], [-3.49, 7.4, 29.74], [0.3, 10.61, 29.94], [-0.79, 3.46, 33.06], [-4.14, 6.11, 32.29], [-3.17, 3.9, 32.78], [1.48, 6.78, 52.6], [-0.23, 5.06, 52.6], [-2.65, 5.64, 52.11], [0.27, 6.27, 52.25], [-4.99, 6.31, 51.74], [-3.34, 7.99, 51.77], [0.0, 2.97, 51.46], [-0.57, 7.1, 51.49], [-4.62, 7.61, 51.51], [2.27, 4.26, 50.9], [-5.48, 8.46, 50.83], [1.55, 4.98, 49.99], [-2.55, 5.53, 49.81], [-3.2, 9.74, 50.07], [1.98, 6.22, 49.59], [0.31, 4.56, 49.59], [-3.41, 6.38, 49.13], [-0.48, 7.02, 49.05], [-4.62, 5.93, 48.72], [-2.96, 7.61, 48.73], [3.85, 4.36, 47.91], [2.19, 2.67, 47.93], [-0.26, 3.24, 47.54], [2.64, 3.89, 47.48], [-2.7, 4.02, 47.06], [-1.08, 5.73, 47.07], [-4.65, 7.62, 46.75], [1.81, 4.68, 46.74], [-2.31, 5.27, 46.68], [-2.45, 9.01, 46.07], [-3.06, 6.0, 45.79], [-3.2, 9.73, 45.19], [-0.2, 3.19, 45.12], [-0.86, 7.39, 45.11], [-2.81, 10.99, 44.8], [-4.43, 9.28, 44.79], [-1.03, 3.99, 44.38], [1.9, 4.63, 44.3], [-2.24, 3.51, 43.94], [-0.62, 5.22, 43.95], [-0.91, 9.13, 43.13], [-2.53, 7.42, 43.13], [-5.04, 8.02, 42.77], [-2.12, 8.65, 42.7], [-0.34, 1.65, 42.27], [1.28, 3.36, 42.29], [-2.29, 5.25, 41.97], [-2.94, 9.45, 41.95], [0.05, 2.91, 41.89], [-0.08, 6.64, 41.29], [-0.7, 3.63, 41.0], [-0.84, 7.37, 40.4], [-4.96, 7.95, 40.34], [1.5, 5.02, 40.32], [-0.45, 8.62, 40.02], [-2.07, 6.91, 40.01], [1.34, 1.63, 39.59], [-2.86, 9.38, 39.45], [0.11, 1.18, 39.17], [1.78, 2.85, 39.14], [1.49, 6.71, 38.38], [-0.18, 5.03, 38.3], [-2.69, 5.63, 38.03], [0.28, 6.27, 37.94], [-5.15, 6.47, 37.55], [-3.41, 8.05, 37.43], [0.08, 2.86, 37.09], [-0.55, 7.13, 37.26], [-4.67, 7.68, 37.07], [2.27, 4.19, 36.36], [-5.42, 8.38, 36.16], [1.51, 4.95, 35.51], [-2.37, 5.53, 35.62], [-3.27, 9.79, 35.2], [1.88, 6.25, 35.24], [0.3, 4.51, 35.04], [-3.29, 6.29, 34.93], [-0.48, 7.02, 34.93], [-4.55, 5.8, 34.75], [-2.88, 7.43, 34.29], [-2.08, 3.22, 52.6], [3.32, 8.62, 52.6], [0.91, 9.2, 52.11], [3.82, 9.84, 52.25], [-1.43, 9.88, 51.74], [0.22, 11.55, 51.77], [3.56, 6.54, 51.46], [2.99, 10.66, 51.49], [-1.07, 11.17, 51.51], [5.83, 7.83, 50.9], [-1.92, 12.02, 50.83], [5.11, 8.55, 49.99], [1.0, 9.1, 49.81], [0.36, 13.3, 50.07], [-1.58, 2.66, 49.59], [3.87, 8.12, 49.59], [0.15, 9.95, 49.13], [3.08, 10.58, 49.05], [-1.07, 9.49, 48.72], [0.59, 11.17, 48.73], [0.29, 0.8, 47.91], [5.75, 6.24, 47.93], [3.3, 6.8, 47.54], [6.2, 7.46, 47.48], [0.86, 7.58, 47.06], [2.47, 9.29, 47.07], [-1.09, 11.19, 46.75], [5.37, 8.25, 46.74], [1.25, 8.84, 46.68], [1.11, 12.57, 46.07], [0.49, 9.56, 45.79], [0.36, 13.3, 45.19], [3.35, 6.75, 45.12], [2.7, 10.95, 45.11], [-6.37, 7.42, 44.8], [-0.87, 12.85, 44.79], [2.53, 7.55, 44.38], [5.45, 8.19, 44.3], [1.32, 7.08, 43.94], [2.94, 8.78, 43.95], [-4.47, 5.56, 43.13], [1.02, 10.99, 43.13], [-1.48, 11.58, 42.77], [1.44, 12.22, 42.7], [3.22, 5.22, 42.27], [4.84, 6.93, 42.29], [1.27, 8.82, 41.97], [0.61, 13.01, 41.95], [3.61, 6.47, 41.89], [3.47, 10.21, 41.29], [2.86, 7.19, 41.0], [2.72, 10.93, 40.4], [-1.4, 11.52, 40.34], [5.06, 8.59, 40.32], [-4.0, 5.06, 40.02], [1.49, 10.48, 40.01], [4.89, 5.19, 39.59], [0.68, 12.96, 39.54], [3.68, 4.72, 39.14], [5.33, 6.42, 39.16], [-2.08, 3.15, 38.34], [3.37, 8.6, 38.27], [0.88, 9.22, 38.01], [3.81, 9.84, 37.91], [-1.57, 9.95, 37.39], [0.05, 11.65, 37.5], [3.63, 6.41, 37.13], [2.97, 10.7, 37.25], [-1.16, 11.19, 37.03], [5.88, 7.73, 36.45], [-1.87, 11.95, 36.11], [5.13, 8.44, 35.54], [1.02, 9.03, 35.54], [0.41, 13.26, 35.69], [-1.63, 2.61, 35.26], [3.94, 7.95, 35.08], [0.21, 9.86, 34.81], [3.11, 10.45, 34.77], [-0.99, 9.37, 34.35], [0.64, 11.11, 34.46]], "largest_force_eV_per_A": 0.05}, "notes_on_the_results": {"warnings": ["The joined cell has next to no gap in r²SCAN, so the offsets depend on how the states there are filled.", "The interface has rearranged, moving an atom of Sr in Sr₃GeO by 2.0 Å. The work includes that, and another search could end elsewhere."]}, "run_times": ["structure search with the learned potential PET-MAD and D3 (260 atoms): 771 s on 16 vCPUs (AMD EPYC).", "r²SCAN+rVV10 potentials and edges of a bulk crystal in our DFT code, 2 runs (20 atoms): 9 s each on 16 vCPUs (AMD EPYC).", "HSE06 band edges of a bulk crystal in our DFT code (20 atoms): 9 s on 60 vCPUs (AMD EPYC).", "HSE06 band edges of a bulk crystal in our DFT code (20 atoms): 14 s on 16 vCPUs (AMD EPYC).", "r²SCAN+rVV10 relaxation of a slab in our DFT code, 3 runs (100 to 260 atoms): 132 to 1,406 s each on 16 vCPUs (AMD EPYC, Intel Xeon).", "r²SCAN+rVV10 single point of a slab in our DFT code, 3 runs (100 to 260 atoms): 58 to 497 s each on 16 vCPUs (AMD EPYC, Intel Xeon)."]}